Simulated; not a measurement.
{"material": "amorphous Si₆₆Y₂₆Ti₈ oxide", "family": "silicate, aluminate and oxynitride glasses", "design": {"Al": 0, "Mg": 0, "Sr": 0, "La": 0, "Y": 26, "Sc": 0, "Ta": 0, "Ti": 8, "nitrogen": 0}, "nominal_atomic_percent": {"Si": 23.0, "Y": 9.06, "Ti": 2.79, "O": 65.16}, "method": "One small cell of this glass, which a learned potential quenched from the melt. r²SCAN in the DFT code relaxed the atoms without spin, in a cell whose volume the potential had set, and HSE06 was run on the result. A gap lies between a cell's highest filled and lowest empty levels at Γ, so tail and defect states count. The formation energy is from the elements' crystals and O₂ and N₂ molecules, with no correction. The quench is many orders of magnitude faster than any real melt's, and the glass has no hydrogen or pores, so a deposited film may be denser or lighter. This composition may crystallise or unmix when it is really melted.", "check_against_measurements": "None of these values has been checked against measurements.", "atoms_in_the_cell": {"O": 54, "Si": 19, "Ti": 2, "Y": 8}, "shows_crystalline_order": false, "formation_energy_ev_per_atom": -3.161, "r2scan_gap_ev": 3.357, "hse06_gap_ev": 4.678, "relaxation": {"converged": true, "steps": 14, "energy_change_ev": -0.179, "largest_force_left_ev_per_angstrom": 0.021}, "structure_from_the_learned_potential": {"cubic_cell_side_angstrom": 10.62, "positions_angstrom": {"O": [[2.996, 10.28, 4.157], [3.4, 8.605, 9.412], [6.94, 1.67, 5.999], [3.303, 1.42, 6.091], [9.307, 7.992, 6.632], [0.411, 3.575, 1.238], [5.106, 7.344, 0.399], [6.615, 5.458, 1.616], [2.084, 10.042, 1.713], [9.595, 5.343, 6.67], [1.078, 1.326, 0.163], [3.03, 6.29, 7.589], [7.108, 3.766, 9.915], [4.072, 9.287, 6.382], [4.797, 9.848, 2.292], [1.632, 10.016, 6.474], [7.94, 7.985, 0.451], [0.016, 5.675, 2.985], [8.58, 9.402, 8.735], [8.556, 6.544, 8.778], [5.237, 3.262, 2.593], [5.72, 7.76, 8.573], [10.249, 0.589, 2.154], [3.431, 5.225, 2.433], [7.626, 2.946, 2.009], [3.076, 3.088, 4.071], [5.983, 9.715, 10.336], [5.118, 2.144, 0.033], [4.941, 3.478, 5.862], [9.79, 9.067, 3.616], [2.11, 3.718, 9.851], [4.857, 4.713, 9.599], [3.037, 7.904, 2.921], [2.862, 2.737, 1.579], [6.836, 4.692, 4.093], [3.369, 6.036, 4.918], [2.367, 4.073, 6.322], [6.985, 9.241, 6.577], [7.75, 7.188, 3.899], [1.145, 6.158, 0.595], [6.097, 6.658, 5.95], [5.58, 2.503, 8.138], [5.285, 6.833, 3.532], [7.338, 4.086, 6.966], [10.468, 9.502, 0.228], [9.469, 3.411, 8.564], [7.745, 10.075, 2.135], [0.373, 7.125, 8.459], [9.331, 5.347, 0.628], [8.605, 0.865, 4.131], [1.131, 6.711, 5.913], [9.093, 0.135, 6.559], [7.991, 0.974, 0.003], [9.334, 2.735, 5.961]], "Si": [[3.675, 6.514, 3.428], [1.692, 2.813, 0.465], [8.505, 9.38, 7.123], [4.943, 8.492, 9.873], [3.255, 9.547, 2.736], [5.589, 3.235, 9.596], [8.97, 3.85, 7.12], [9.124, 10.395, 3.035], [6.683, 4.148, 2.526], [9.65, 6.675, 7.621], [2.39, 5.714, 6.182], [3.643, 3.597, 2.673], [8.514, 1.361, 5.65], [6.571, 6.254, 4.45], [2.987, 10.467, 5.762], [3.405, 2.984, 5.651], [6.207, 2.939, 6.721], [0.696, 10.608, 1.06], [0.118, 5.204, 1.467]], "Ti": [[7.935, 9.82, 10.406], [5.57, 8.185, 6.801]], "Y": [[9.977, 7.122, 4.425], [8.97, 3.004, 0.038], [2.933, 5.661, 9.78], [6.16, 1.158, 1.529], [2.063, 8.324, 7.637], [6.449, 8.148, 2.078], [9.99, 7.396, 10.43], [6.835, 5.961, 10.107]]}}, "structure_relaxed_by_dft": {"cubic_cell_side_angstrom": 10.62, "positions_angstrom": {"O": [[3.064, 10.31, 4.197], [3.327, 8.603, 9.481], [6.969, 1.666, 5.906], [3.261, 1.433, 6.151], [9.227, 7.978, 6.607], [0.428, 3.562, 1.195], [5.09, 7.338, 0.406], [6.648, 5.522, 1.659], [2.173, 10.078, 1.758], [9.551, 5.34, 6.654], [1.206, 1.314, 0.141], [2.976, 6.372, 7.63], [7.126, 3.761, 9.933], [4.03, 9.298, 6.449], [4.84, 9.787, 2.339], [1.597, 10.009, 6.458], [7.927, 8.063, 0.411], [0.019, 5.726, 2.906], [8.479, 9.449, 8.68], [8.477, 6.549, 8.778], [5.235, 3.322, 2.625], [5.651, 7.795, 8.58], [10.247, 0.465, 1.962], [3.414, 5.256, 2.502], [7.617, 2.978, 2.023], [3.076, 3.114, 4.128], [5.857, 9.754, 10.308], [5.134, 2.14, 0.061], [4.946, 3.431, 5.914], [9.805, 9.043, 3.542], [2.19, 3.691, 9.857], [4.889, 4.675, 9.581], [3.005, 7.912, 3.005], [2.88, 2.776, 1.623], [6.843, 4.716, 4.119], [3.407, 6.056, 4.99], [2.396, 4.109, 6.391], [6.899, 9.244, 6.533], [7.747, 7.201, 3.947], [1.153, 6.115, 0.518], [6.075, 6.643, 5.997], [5.658, 2.419, 8.162], [5.285, 6.858, 3.565], [7.365, 4.014, 6.986], [0.23, 9.4, 0.028], [9.515, 3.405, 8.56], [7.728, 10.077, 2.134], [0.278, 7.116, 8.43], [9.322, 5.319, 0.588], [8.727, 0.906, 4.041], [1.118, 6.697, 5.873], [9.059, 0.086, 6.459], [7.906, 0.966, 0.006], [9.374, 2.705, 5.967]], "Si": [[3.678, 6.534, 3.492], [1.741, 2.812, 0.472], [8.43, 9.369, 7.066], [4.865, 8.478, 9.896], [3.297, 9.54, 2.79], [5.627, 3.196, 9.601], [8.997, 3.823, 7.122], [9.152, 10.377, 2.951], [6.69, 4.189, 2.547], [9.555, 6.664, 7.613], [2.385, 5.753, 6.227], [3.638, 3.639, 2.729], [8.55, 1.362, 5.574], [6.559, 6.27, 4.495], [2.965, 10.478, 5.797], [3.395, 2.995, 5.707], [6.235, 2.881, 6.727], [0.826, 10.557, 0.97], [0.12, 5.189, 1.406]], "Ti": [[7.725, 9.843, 10.3], [5.498, 8.178, 6.814]], "Y": [[10.02, 7.117, 4.399], [8.988, 2.99, 0.011], [2.96, 5.639, 9.789], [6.163, 1.21, 1.595], [1.95, 8.407, 7.763], [6.511, 8.124, 2.117], [9.989, 7.41, 10.42], [6.818, 5.933, 10.124]]}}, "run_times": ["a learned potential's quench at 7 K/ps in LAMMPS, 4 melts to a run, 4 runs (399 atoms): 3,564 to 4,751 s each on 4 vCPUs (AMD EPYC).", "a learned potential's quench of 6 small cells in LAMMPS (80 atoms): 233 s on 4 vCPUs (AMD EPYC).", "r²SCAN relaxation, 6 runs (78 to 83 atoms): 28 to 97 s each on 16 vCPUs (AMD EPYC, Intel Xeon).", "r²SCAN single point, 6 runs (78 to 83 atoms): 6 to 13 s each on 16 vCPUs (AMD EPYC, Intel Xeon).", "HSE06 single point, 6 runs (78 to 83 atoms): 13 to 38 s each on 16 vCPUs (AMD EPYC, Intel Xeon)."]}